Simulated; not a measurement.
{"property": "how strain changes a point defect's energies", "host": "orthorhombic Si2N2O", "formula": "Si2N2O", "defect": "P on a site of Si", "symbol": "P_Si", "method": "Plane-wave PAW DFT, in a supercell of 160 sites with one k-point away from Γ, Gaussian smearing of 0.01 eV and no symmetry, at 0 K and without vibrations, dispersion or spin–orbit coupling. Each charge starts from its own lowest site, structure and spin, which a search of many sites, rebonded shapes and random moves had found in r²SCAN and HSE06, without strain and with an older build. HSE06 relaxed the atoms to 0.005 eV/Å without strain, and to 0.01 at each strain of the series. DD-r²SCAN and r²SCAN each moved the atoms again, without strain. Each method has its own lattice and elastic constants, and its cutoff's middle is 510 eV in HSE06, 570 eV in DD-r²SCAN and 570 eV in r²SCAN. DD-r²SCAN is a dielectric-dependent global hybrid on r²SCAN, whose 31.1% of exact exchange is the inverse of r²SCAN's optical permittivity. Each relaxed cell was searched for lower electronic states. A strained one starts from the unstrained structure and magnetic order, so another form may come lower under strain. Dipoles come from the stress less the perfect supercell's, averaged over the defect's own symmetry. Charged formation energies have Kumagai and Oba's correction, with r²SCAN's static permittivity and its slope in the strain. Their dipoles take the band edge's own slope, in place of the program's estimated offset.", "known_error": "Against measurements, and as a share of their mean size, HSE06 missed the volumes of 12 dopants in Si, Ge, GaAs and diamond by 20% on average, the pressure shifts of 16 levels in Si, Ge, GaAs and InP by 19%, and the traceless dipoles of 6 defects in Si and diamond by 26%, with every clear sign right. Most of those levels' shifts are largely the band's own. No other host was checked, and so no oxide or nitride.", "definitions": "Strain and stress are positive in tension. The conventional cell's a lies along x and its b in the plane of x and y, and tensors are listed as xx, yy, zz, yz, xz and xy. The elastic dipole is minus the formation energy's slope in the strain, with the atoms' chemical potentials fixed. The relaxation volume is that energy's slope in the pressure, where 1 Å³ is 6.24 meV/GPa. It's the crystal's change of volume at a fixed number of sites. An atom's listed neighbours are only its nearest, and may leave out bonds that are over about a tenth longer. A charged defect's values depend on where its electrons go, and have the Fermi level tied to the valence band's top unless they name the conduction band. Where a strain splits either edge, dipoles and slopes take its mean, while the series takes the highest valence state and the lowest conduction one. Under biaxial strain the crystal is a film on the named plane with a free face, and under uniaxial stress a bar along the named direction with free sides, both by linear elasticity. The values hold only for the printed form and its copies under the host's symmetry. Any form on an unlike site or along an unlike bond wasn't strained, though it can lie close in energy and have slopes of the other sign.", "notes": ["By the search it can also take the charge -3, at which it wasn't strained."], "host_crystal": {"space_group": "Cmc2_1", "a_b_c_Å": {"HSE06": [8.887, 5.506, 4.857], "DD-r²SCAN": [8.832, 5.474, 4.829], "r²SCAN": [8.885, 5.501, 4.856]}, "volume_per_atom_Å3": {"HSE06": 11.88, "DD-r²SCAN": 11.67, "r²SCAN": 11.87}, "bulk_modulus_GPa": {"HSE06": 143, "DD-r²SCAN": 147, "r²SCAN": 134}, "elastic_constants_in_HSE06_GPa": {"C11": 337, "C12": 91, "C13": 59, "C22": 260, "C23": 39, "C33": 337, "C44": 143, "C55": 64, "C66": 80}, "band_gap_eV": {"HSE06": 6.59, "DD-r²SCAN": 8.2, "r²SCAN": 5.63}, "gap_under_pressure_meV_per_GPa": {"HSE06": 57.8, "DD-r²SCAN": 63.2, "r²SCAN": 66.4}, "dipole_to_add_per_unit_charge_for_the_conduction_band_in_HSE06_eV": [11.1, 5.8, 9.1, 0.0, 0.0, 0.0]}, "states": [{"charge": 1, "net_spin_μB": 0, "structure_in_HSE06": {"point_group_within_0.1_Å": "1", "in_words": "One P has 1 O at 1.55 Å and 3 N at 1.64 Å, and lies on a site of Si, which in the perfect crystal has 4 neighbours at a mean 1.70 Å.", "nearest_atoms_Å": ["P 0.00 0.00 0.00", "O -1.51 -0.28 -0.21", "N 0.35 1.43 -0.73", "N 0.83 -1.21 -0.72", "N 0.36 0.13 1.59"]}, "Bader_charges_and_volumes_in_HSE06": "P +3.70 e and 3.3 Å³; the perfect host's N -2.39 e and 17.4 Å³; the perfect host's O -1.69 e and 17.7 Å³; the perfect host's Si +3.24 e and 3.0 Å³", "elastic_dipole_eV": {"HSE06": [-8.7, -5.6, -7.4, -0.6, -0.3, 0.3], "DD-r²SCAN": [-9.3, -5.8, -7.6, -0.6, -0.3, 0.4], "r²SCAN": [-8.5, -5.6, -7.3, -0.6, -0.3, 0.3]}, "relaxation_volume_Å3": {"HSE06": -7.8, "DD-r²SCAN": -8.0, "r²SCAN": -8.3}, "relaxation_volume_with_the_Fermi_level_at_the_conduction_band_Å3": {"HSE06": 1.5, "DD-r²SCAN": 2.2, "r²SCAN": 2.3}, "slopes_of_the_formation_energy": {"meV_per_%_of_biaxial_strain": {"(0 0 1)": {"HSE06": 121, "DD-r²SCAN": 130, "r²SCAN": 123}}, "meV_per_%_of_strain_under_uniaxial_stress": {"[1 0 0]": {"HSE06": 58, "DD-r²SCAN": 64, "r²SCAN": 59}}}}, {"charge": -1, "net_spin_μB": 0, "structure_in_HSE06": {"point_group_within_0.1_Å": "1", "in_words": "One P lies between the sites, with 1 O at 1.60 Å and 2 N at 1.75 to 1.77 Å. A site of Si, which in the perfect crystal has 4 neighbours at a mean 1.70 Å, is empty, with 1 O at 1.62 Å and 3 N at 1.67 to 1.83 Å from its middle. The host's other largest moves are O by 0.33 Å.", "nearest_atoms_Å": ["P 0.28 0.49 0.21", "O 1.29 -0.48 -0.56", "N -1.03 0.85 -0.89", "N -0.54 -0.47 1.46", "N -0.73 -2.07 -1.02"]}, "Bader_charges_and_volumes_in_HSE06": "P +2.18 e and 12.9 Å³", "elastic_dipole_eV": {"HSE06": [5.4, 9.1, 2.1, 7.2, -2.6, -0.3], "DD-r²SCAN": [5.9, 9.8, 2.0, 7.6, -2.7, -0.4], "r²SCAN": [6.2, 10.3, 2.6, 7.2, -2.6, -0.4]}, "relaxation_volume_Å3": {"HSE06": 6.5, "DD-r²SCAN": 6.8, "r²SCAN": 8.2}, "relaxation_volume_with_the_Fermi_level_at_the_conduction_band_Å3": {"HSE06": -2.8, "DD-r²SCAN": -3.3, "r²SCAN": -2.5}, "slopes_of_the_formation_energy": {"meV_per_%_of_biaxial_strain": {"(0 0 1)": {"HSE06": -138, "DD-r²SCAN": -152, "r²SCAN": -158}}, "meV_per_%_of_strain_under_uniaxial_stress": {"[1 0 0]": {"HSE06": -21, "DD-r²SCAN": -25, "r²SCAN": -27}}}}], "levels": [{"transition": "(+1/-1)", "above_the_valence_band_eV": {"HSE06": 4.65, "DD-r²SCAN": 5.68, "r²SCAN": 3.95}, "growth_of_its_distance_from_the_valence_band_meV_per_GPa": {"HSE06": 45, "DD-r²SCAN": 46, "r²SCAN": 51}, "growth_of_its_distance_from_the_conduction_band_meV_per_GPa": {"HSE06": 13, "DD-r²SCAN": 17, "r²SCAN": 15}}], "agreement_of_the_methods": "Each of the defect's volumes and slopes has 3 methods. Of the 10 that aren't close to zero, they agree on every sign, and their range is a median 17% of the largest size. They agree on the order of the charges' volumes.", "series_in_HSE06": {"hydrostatic_pressure": {"volume_change_%": [-1.5, 0.0, 1.5], "pressure_GPa": [2.08, 0.0, -2.21], "band_gap_eV": [6.716, 6.587, 6.467], "charge_+1": {"change_in_formation_energy_meV": [-105, 0, 99], "the_same_at_the_conduction_band_meV": [24, 0, -21], "mean_distance_from_P_to_its_1_nearest_O_Å": [1.551, 1.553, 1.556]}, "charge_-1": {"change_in_formation_energy_meV": [93, 0, -84], "mean_distance_from_P_to_its_1_nearest_O_Å": [1.597, 1.6, 1.603]}, "(+1/-1)_above_the_valence_band_eV": [4.751, 4.652, 4.56]}, "biaxial_strain_on_(0 0 1)": {"strain_%": [-2.0, -1.0, 0.0, 1.0, 2.0], "stress_GPa": [-6.86, -3.59, 0.0, 3.87, 7.85], "volume_change_per_unit_strain": 1.71, "band_gap_eV": [6.892, 6.735, 6.587, 6.447, 6.306], "rise_of_the_valence_top_beyond_its_mean_slope_meV": [-27, -7, 0, -6, -22], "charge_+1": {"change_in_formation_energy_meV": [-258, -124, 0, 112, 215], "the_same_at_the_conduction_band_meV": [47, 23, 0, -28, -66], "mean_distance_from_P_to_its_1_nearest_O_Å": [1.544, 1.548, 1.553, 1.559, 1.566]}, "charge_-1": {"change_in_formation_energy_meV": [326, 151, 0, -134, -265], "mean_distance_from_P_to_its_1_nearest_O_Å": [1.586, 1.593, 1.6, 1.607, 1.615]}, "(+1/-1)_above_the_valence_band_eV": [4.944, 4.789, 4.652, 4.529, 4.412]}, "uniaxial_stress_along_[1 0 0]": {"strain_%": [-1.0, 0.0, 1.0], "stress_GPa": [-2.97, 0.0, 3.0], "volume_change_per_unit_strain": 0.53, "band_gap_eV": [6.659, 6.587, 6.501], "charge_+1": {"change_in_formation_energy_meV": [-57, 0, 58], "the_same_at_the_conduction_band_meV": [15, 0, -28], "mean_distance_from_P_to_its_1_nearest_O_Å": [1.549, 1.553, 1.558]}, "charge_-1": {"change_in_formation_energy_meV": [19, 0, -24], "mean_distance_from_P_to_its_1_nearest_O_Å": [1.595, 1.6, 1.604]}, "(+1/-1)_above_the_valence_band_eV": [4.69, 4.652, 4.61]}}, "run_times": ["HSE06 relaxation and search for lower states of the perfect supercell, in the DFT code (160 atoms): 24 s on one H200.", "HSE06 relaxation and search for lower states, in the DFT code, 2 runs (160 atoms): 25 to 26 s each on one H200.", "HSE06 relaxations and searches for lower states under strain of the perfect supercell, in the DFT code, 3 runs (160 atoms): 44 to 80 s each on one H200.", "HSE06 relaxations and searches for lower states under strain, in the DFT code, 2 runs (160 atoms): 133 to 187 s each on one H200.", "DD-r²SCAN relaxation and search for lower states of the perfect supercell, in the DFT code (160 atoms): 47 s on one H200.", "DD-r²SCAN relaxation and search for lower states, in the DFT code, 2 runs (160 atoms): 42 to 46 s each on one H200.", "r²SCAN relaxation and search for lower states of the perfect supercell, in the DFT code (160 atoms): 101 s on 8 vCPUs (AMD EPYC).", "r²SCAN relaxation and search for lower states, in the DFT code, 2 runs (160 atoms): 104 to 232 s each on 8 vCPUs (AMD EPYC, Intel Xeon)."]}